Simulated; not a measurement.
{"material": "F-43m SiC(110) on R3c BiAlO₃(11-20)", "family": "junctions of semiconductors and insulators", "design": {"substrate": "BiAlO3", "film": "SiC", "fit": 1}, "method": "One abrupt interface between two stoichiometric slabs in vacuum, at 0 K, with the film strained to the substrate. Indices are on the axes of each space group's standard setting. Each crystal was relaxed beforehand in r²SCAN+rVV10 in VASP. The learned potential PET-MAD ranked its faces and endings, and with D3 chose the arrangement, and but for magnetic metals and some other magnets set the film's thinning and inner displacements and each slab's far face, which DFT holds as they are. r²SCAN+rVV10 in our DFT code (PAW, 480 eV, dipole correction) relaxed up to 6 Å on each side of the interface, and the same atoms of each slab alone, for up to three pairs of endings. The values are those of the pair with the highest work of separation less the cost of its two cuts, which is the potential's less what the bare slabs gain in DFT. Band edges are those of the unstrained bulk crystals in HSE06, plus any spin–orbit shift, lined up by the atoms' potentials in each slab's middle, and followed to the interface along any field there. The spin–orbit shifts of BiAlO₃ are HSE06's own, on that build. They're how far the whole zone's edges move, against the mean potential, when the coupling is turned on.", "check_against_measurements": {"summary": "The valence offsets were compared with published measurements on 103 pairs, whatever face was measured, and the conduction offsets on 40, many of them derived from measured gaps. They were 0.91 and 0.93 eV off (root mean square). Half of the valence offsets were within 0.38 eV, but 19 missed by over 1 eV, and the worst by 3.9 eV. Sorted afterwards, those with a face that is said to be made neutral by a partly filled plane, or with a warning of a field, did no better than predicting no change, and those with a gap of over 6 eV were about 1.2 eV off. The work and the dipole are unchecked. About a fifth of the library was added after this comparison: most of its magnets, ordered alloys and semimetals, every crystal of over 24 atoms, and those with Pr, Nd or a noble gas.", "properties": {"valence offset": {"bar": "missed, with a mean error in a change of 0.92 eV, against a bar of 0.35 and 1.76 for predicting no change", "least_change_taken_as_resolved": "0.95 eV"}, "conduction offset": {"bar": "missed, with a mean error in a change of 0.70 eV, against a bar of 0.35 and 1.42 for predicting no change", "least_change_taken_as_resolved": "0.95 eV"}}}, "known_limit": "Our DFT code often warns that a k-mesh, which is shifted off Γ, lacks the crystal's symmetry. For 107 bulk crystals with that warning, the HSE06 gaps were within 0.1 eV of VASP's. Its effect on the slabs is untested.", "warnings": ["Nothing tests how far the two crystals would react in time, or whether this interface could be grown. Other faces, endings or oxygen contents can give very different values."], "caution": "Some of these results are doubtful; see the notes after them.", "substrate": {"formula": "BiAlO3", "space_group": "R3c", "lattice_lengths_A": [5.351, 5.351, 13.242], "face": "(11-20)", "cells_in_the_ending": 1, "outer_planes_before_relaxing": "O₂, Bi₂Al₂O at 1.4 Å, O at 1.6 Å, O₄ at 2.7 Å (the cut goes through a plane of O₄, and leaves it partly filled, with O₂)", "on_the_relaxed_bare_face": "each element's outermost atom lies at a depth of 0.0 Å for O, 0.9 Å for Bi and 1.4 Å for Al", "hse06_gap_eV": 3.56, "r2scan_rvv10_gap_without_spin_orbit_coupling_eV": 3.33, "spin_orbit_coupling_included": true, "bare_ionisation_energy_eV": null, "bare_electron_affinity_eV": null}, "film": {"formula": "SiC", "space_group": "F-43m", "lattice_lengths_A": [4.35, 4.35, 4.35], "face": "(110)", "cells_in_the_ending": 1, "outer_planes_before_relaxing": "SiC, SiC at 1.5 Å", "on_the_relaxed_bare_face": "each element's outermost atom lies at a depth of 0.0 Å for C and 0.2 Å for Si", "note": "The lattice lengths are the unstrained crystal's, and the bare levels the strained film's.", "hse06_gap_eV": 2.22, "r2scan_rvv10_gap_without_spin_orbit_coupling_eV": 1.68, "spin_orbit_coupling_included": false, "bare_ionisation_energy_eV": 6.79, "bare_electron_affinity_eV": 4.56}, "fit": "3 cells of SiC(110) on 1 of BiAlO₃(11-20), with [1-1-2] along [1-10-1], in 40.9 Å² and 142 atoms; the film is strained by +1.5% and +0.4% in the plane and −0.1% along its normal", "values": {"valence_offset_eV": 1.87, "conduction_offset_eV": 0.54, "work_of_separation_J_per_m2": null, "shortest_distance_across_A": 1.67, "interface_dipole_eV": null, "alignment": "staggered (type II), with the lower conduction edge in BiAlO₃ and the higher valence edge in SiC"}, "standard_errors": {"work_of_separation_J_per_m2": null, "valence_offset_eV": 0.03, "conduction_offset_eV": 0.03, "interface_dipole_eV": null}, "definitions": {"valence_offset_eV": "The film's valence edge less the substrate's.", "conduction_offset_eV": "The film's conduction edge less the substrate's.", "work_of_separation_J_per_m2": "The energy to part the interface into two relaxed slabs, with the film still strained.", "shortest_distance_across_A": "The shortest distance between an atom of the substrate and one of the film.", "interface_dipole_eV": "How far joining raises the film's levels against the substrate's, from where a common vacuum level puts them.", "standard_errors": "Rough allowances for tied endings, a field in a slab, charge in r²SCAN's bands or a semimetal's gap on the k-mesh. They aren't statistical, and leave out the method's own error."}, "search": ["BiAlO₃ ends, before relaxing and in one cell of its face, in O₂, Bi₂Al₂O at 1.4 Å, O at 1.6 Å, O₄ at 2.7 Å (the cut goes through a plane of O₄, and leaves it partly filled, with O₂)", "SiC ends, before relaxing and in one cell of its face, in SiC, SiC at 1.5 Å"], "other_endings": null, "bonding": "shortest distance across 1.67 Å (Si–O, the film's atom first); contacts within 1.17 times their covalent radii and 0.7 Å of both atoms' shortest: Si–O 7.3 per nm² at 1.67–1.74 Å, C–Al 2.4 per nm² at 2.22 Å, C–Bi 4.9 per nm² at 2.41–2.55 Å", "structure": {"cell_A": [[5.388, 0.0, 0.0], [0.073, 7.593, 0.0], [0.0, 0.0, 50.4]], "symbols": "O O O Bi Bi Al Al O O O O O O Bi Bi Al Al O O O O O O Bi Bi Al Al O O O O O O Bi Bi Al Al O O O O O O Bi Bi Al Al O O O O O O Bi Bi Al Al O O O O O O Bi Bi Al Al O O O Si C Si C Si C Si C Si C Si C Si C Si C Si C Si C Si C Si C Si C Si C Si C Si C Si C Si C Si C Si C Si C Si C Si C Si C Si C Si C Si C Si C Si C Si C Si C Si C Si C Si C Si C Si C", "substrate_atoms": 70, "positions_from_the_learned_potential_A": [[4.18, 2.32, 6.98], [4.41, 5.78, 7.14], [3.05, 0.22, 8.04], [5.23, 0.1, 8.05], [5.24, 3.9, 7.88], [3.13, 5.96, 8.48], [3.12, 2.04, 8.44], [3.18, 4.07, 8.59], [4.57, 1.87, 9.52], [1.67, 6.19, 9.5], [4.43, 6.3, 9.71], [1.84, 2.04, 9.7], [0.49, 4.06, 10.71], [2.72, 3.9, 11.01], [2.72, 0.14, 11.01], [0.31, 2.13, 10.92], [0.37, 5.93, 10.92], [0.5, 0.27, 11.25], [1.93, 5.84, 12.13], [4.39, 2.37, 12.24], [1.7, 2.36, 12.33], [4.62, 5.86, 12.44], [3.15, 0.26, 13.41], [0.06, 0.04, 13.62], [0.1, 3.84, 13.62], [3.06, 5.91, 13.62], [3.02, 2.12, 13.62], [3.19, 4.06, 13.84], [4.58, 2.07, 14.81], [1.71, 6.17, 14.9], [4.41, 6.17, 15.03], [1.89, 2.07, 15.11], [0.5, 4.06, 16.09], [2.79, 3.84, 16.3], [2.76, 0.04, 16.3], [0.33, 2.12, 16.3], [0.37, 5.91, 16.3], [0.46, 0.26, 16.51], [1.92, 5.86, 17.49], [4.37, 2.37, 17.57], [1.68, 2.37, 17.7], [4.62, 5.86, 17.79], [3.15, 0.26, 18.76], [0.06, 0.04, 18.98], [0.1, 3.84, 18.98], [3.06, 5.91, 18.98], [3.02, 2.12, 18.98], [3.19, 4.06, 19.19], [4.52, 2.06, 20.27], [1.79, 6.12, 20.35], [4.47, 6.17, 20.32], [1.87, 2.05, 20.45], [0.5, 4.04, 21.41], [2.79, 3.9, 21.58], [2.76, 0.19, 21.54], [0.3, 2.12, 21.74], [0.33, 5.93, 21.66], [0.51, 0.27, 21.89], [1.72, 5.74, 23.05], [4.38, 2.39, 23.23], [1.77, 2.49, 23.03], [4.42, 5.67, 22.94], [2.84, 0.23, 23.96], [0.7, 7.55, 24.54], [0.31, 3.99, 24.21], [3.19, 5.98, 24.15], [2.98, 1.99, 24.47], [2.71, 4.34, 25.08], [1.23, 1.95, 25.39], [4.38, 6.34, 25.47], [4.57, 4.87, 43.2], [3.0, 4.08, 43.42], [2.06, 4.74, 41.97], [0.29, 4.09, 41.94], [4.75, 4.74, 40.36], [2.95, 4.11, 40.39], [2.06, 4.74, 38.85], [0.27, 4.11, 38.85], [4.75, 4.74, 37.32], [2.96, 4.11, 37.32], [2.06, 4.74, 35.78], [0.26, 4.11, 35.78], [4.75, 4.74, 34.24], [2.96, 4.11, 34.24], [2.06, 4.74, 32.71], [0.26, 4.11, 32.7], [4.76, 4.74, 31.17], [2.96, 4.11, 31.17], [2.07, 4.73, 29.62], [0.27, 4.11, 29.64], [4.76, 4.76, 28.08], [2.99, 4.11, 28.07], [2.03, 4.78, 26.6], [0.34, 4.07, 26.69], [1.0, 7.4, 43.2], [4.82, 6.61, 43.42], [3.88, 7.27, 41.97], [2.11, 6.62, 41.94], [1.18, 7.27, 40.36], [4.77, 6.64, 40.39], [3.88, 7.27, 38.85], [2.09, 6.64, 38.85], [1.19, 7.27, 37.32], [4.78, 6.64, 37.32], [3.88, 7.27, 35.78], [2.08, 6.64, 35.78], [1.19, 7.27, 34.24], [4.78, 6.64, 34.24], [3.88, 7.27, 32.71], [2.08, 6.64, 32.7], [1.18, 7.27, 31.17], [4.77, 6.64, 31.18], [3.86, 7.28, 29.66], [2.06, 6.63, 29.64], [1.13, 7.27, 28.1], [4.73, 6.65, 28.15], [3.74, 7.28, 26.67], [1.97, 6.66, 26.56], [2.75, 2.34, 43.2], [1.18, 1.55, 43.42], [0.24, 2.21, 41.97], [3.86, 1.56, 41.94], [2.93, 2.21, 40.36], [1.13, 1.58, 40.39], [0.24, 2.21, 38.85], [3.84, 1.57, 38.85], [2.93, 2.21, 37.32], [1.14, 1.58, 37.32], [0.24, 2.21, 35.78], [3.83, 1.58, 35.78], [2.93, 2.21, 34.24], [1.14, 1.58, 34.24], [0.24, 2.21, 32.71], [3.83, 1.58, 32.7], [2.94, 2.21, 31.16], [1.14, 1.57, 31.19], [0.26, 2.22, 29.66], [3.84, 1.59, 29.62], [2.97, 2.2, 28.02], [1.17, 1.55, 28.16], [0.26, 2.27, 26.72], [3.91, 1.56, 26.43]], "relaxed_positions_A": [[4.18, 2.32, 6.98], [4.41, 5.78, 7.14], [3.05, 0.22, 8.04], [5.23, 0.1, 8.05], [5.24, 3.9, 7.88], [3.13, 5.96, 8.48], [3.12, 2.04, 8.44], [3.18, 4.07, 8.59], [4.57, 1.87, 9.52], [1.67, 6.19, 9.5], [4.43, 6.3, 9.71], [1.84, 2.04, 9.7], [0.49, 4.06, 10.71], [2.72, 3.9, 11.01], [2.72, 0.14, 11.01], [0.31, 2.13, 10.92], [0.37, 5.93, 10.92], [0.5, 0.27, 11.25], [1.93, 5.84, 12.13], [4.39, 2.37, 12.24], [1.7, 2.36, 12.33], [4.62, 5.86, 12.44], [3.15, 0.26, 13.41], [0.06, 0.04, 13.62], [0.1, 3.84, 13.62], [3.06, 5.91, 13.62], [3.02, 2.12, 13.62], [3.19, 4.06, 13.84], [4.58, 2.07, 14.81], [1.71, 6.17, 14.9], [4.41, 6.17, 15.03], [1.89, 2.07, 15.11], [0.5, 4.06, 16.09], [2.79, 3.84, 16.3], [2.76, 0.04, 16.3], [0.33, 2.12, 16.3], [0.37, 5.91, 16.3], [0.46, 0.26, 16.51], [1.92, 5.86, 17.49], [4.37, 2.37, 17.57], [1.68, 2.37, 17.7], [4.62, 5.86, 17.79], [3.15, 0.26, 18.76], [0.06, 0.04, 18.98], [0.1, 3.84, 18.98], [3.06, 5.91, 18.98], [3.02, 2.12, 18.98], [3.19, 4.06, 19.19], [4.54, 2.06, 20.23], [1.78, 6.13, 20.34], [4.48, 6.18, 20.29], [1.88, 2.05, 20.45], [0.47, 4.04, 21.38], [2.75, 3.89, 21.61], [2.72, 0.18, 21.57], [0.27, 2.13, 21.75], [0.29, 5.92, 21.67], [0.49, 0.27, 21.86], [1.65, 5.75, 23.06], [4.35, 2.38, 23.21], [1.74, 2.49, 23.02], [4.33, 5.68, 22.89], [2.8, 0.22, 23.95], [0.67, 7.55, 24.56], [0.26, 3.99, 24.28], [3.15, 5.97, 24.15], [2.96, 1.98, 24.48], [2.68, 4.33, 25.06], [1.23, 1.95, 25.37], [4.36, 6.3, 25.45], [4.56, 4.85, 43.22], [2.99, 4.06, 43.45], [2.05, 4.72, 41.99], [0.28, 4.07, 41.96], [4.74, 4.72, 40.39], [2.95, 4.09, 40.42], [2.06, 4.72, 38.88], [0.26, 4.09, 38.87], [4.75, 4.72, 37.34], [2.95, 4.09, 37.34], [2.05, 4.72, 35.8], [0.26, 4.09, 35.8], [4.75, 4.72, 34.27], [2.95, 4.09, 34.27], [2.05, 4.72, 32.73], [0.26, 4.09, 32.73], [4.75, 4.73, 31.19], [2.96, 4.09, 31.19], [2.06, 4.71, 29.64], [0.26, 4.1, 29.66], [4.75, 4.74, 28.1], [2.98, 4.09, 28.08], [2.03, 4.75, 26.62], [0.33, 4.05, 26.69], [0.99, 7.38, 43.22], [4.81, 6.59, 43.45], [3.87, 7.25, 41.99], [2.1, 6.6, 41.96], [1.18, 7.26, 40.39], [4.77, 6.62, 40.42], [3.88, 7.25, 38.88], [2.08, 6.62, 38.87], [1.18, 7.25, 37.34], [4.77, 6.62, 37.34], [3.87, 7.25, 35.8], [2.08, 6.62, 35.8], [1.18, 7.25, 34.27], [4.77, 6.62, 34.27], [3.87, 7.25, 32.73], [2.08, 6.62, 32.73], [1.17, 7.25, 31.19], [4.76, 6.62, 31.2], [3.85, 7.26, 29.68], [2.06, 6.61, 29.65], [1.12, 7.25, 28.12], [4.72, 6.64, 28.16], [3.75, 7.25, 26.68], [1.97, 6.64, 26.57], [2.74, 2.32, 43.22], [1.17, 1.53, 43.45], [0.23, 2.19, 41.99], [3.85, 1.54, 41.96], [2.92, 2.19, 40.39], [1.13, 1.56, 40.42], [0.24, 2.19, 38.88], [3.83, 1.56, 38.87], [2.93, 2.19, 37.34], [1.13, 1.56, 37.34], [0.23, 2.19, 35.8], [3.83, 1.56, 35.8], [2.93, 2.19, 34.27], [1.13, 1.56, 34.27], [0.23, 2.19, 32.73], [3.83, 1.56, 32.73], [2.93, 2.2, 31.18], [1.14, 1.56, 31.2], [0.25, 2.2, 29.68], [3.84, 1.57, 29.63], [2.97, 2.18, 28.04], [1.17, 1.53, 28.16], [0.26, 2.24, 26.74], [3.92, 1.53, 26.43]], "largest_force_eV_per_A": 0.03}, "notes_on_the_results": {"warnings": ["BiAlO₃'s bare levels, and so the dipole, are those of its partly filled plane, and may be far from a real surface's. So may the line-up, where the crystals hardly bond.", "Alone, the slab of SiC has states deep in its gap, as a face that isn't fully reconstructed does. Its bare levels, the dipole and the work may therefore be far from a real surface's, and so may the line-up where the crystals hardly bond.", "The joined cell has rearranged, moving an atom of O in BiAlO₃ by 2.0 Å, and another search could end elsewhere.", "The crystals have begun to react or mix, and the values include that. These atoms have lost at least half of their shortest bonds to their own crystal, and are bonded to the other: 1 O of BiAlO₃ (from Al to Si).", "The comparison with measurements had no search of the whole zone, and took every spin–orbit shift from r²SCAN, so it doesn't test how the edges of BiAlO₃ are found here.", "Another pair of endings ties with the first, in this ranking or in the potential's alone, so its values could have come first."], "why_null": "Values of bare_ionisation_energy_eV, bare_electron_affinity_eV, work_of_separation_J_per_m2, interface_dipole_eV and other_endings that aren't known to be sound are left out."}, "run_times": ["structure search with the learned potential PET-MAD and D3 (142 atoms): 690 s on 16 vCPUs (AMD EPYC).", "r²SCAN+rVV10 potentials and edges of a bulk crystal in our DFT code, 2 runs (2 to 10 atoms): 5 to 6 s each on 16 vCPUs (AMD EPYC, Intel Xeon).", "HSE06 band edges of a bulk crystal in our DFT code, 2 runs (2 to 10 atoms): 8 to 10 s each on 16 vCPUs (AMD EPYC, Intel Xeon).", "r²SCAN+rVV10 relaxation of a slab in our DFT code, 7 runs (70 to 142 atoms): 94 to 954 s each on 16 vCPUs (Intel Xeon).", "r²SCAN+rVV10 single point of a slab in our DFT code, 7 runs (70 to 142 atoms): 29 to 205 s each on 16 vCPUs (AMD EPYC, Intel Xeon).", "HSE06 band edges of BiAlO₃, at listed points and over the zone, in our DFT code (10 atoms): 27 s on 16 vCPUs (AMD EPYC).", "HSE06 band edges of BiAlO₃ over the zone, without and with spin–orbit coupling, each started from r²SCAN, in our DFT code (10 atoms): 549 s on 16 vCPUs (Intel Xeon).", "HSE06 band edges of SiC, at listed points and over the zone, in our DFT code (2 atoms): 7 s on 16 vCPUs (Intel Xeon)."]}